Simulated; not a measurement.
{"film": "amorphous In–Ga oxide (In:Ga = 1:2)", "defect": "one added F", "series": "Added F atoms in amorphous In–Ga oxide (In:Ga = 1:2), from site to site", "method": "Plane-wave PAW DFT in our DFT code, at the one k-point (¼, ¼, ¼) and at the film's own fixed lattice. r²SCAN found the structures, with the middle of a smooth cutoff at 330 eV in the searches and then at 540 eV. HSE06, DD-PBE0 and HISS are single points at those structures, at 510 eV. DD-PBE0 has 1/ε∞ = 0.284 of exact exchange, by the film's calculated ε∞, and HISS is a double range-separated hybrid. An even number of electrons was relaxed without spin, and then tested for a lower magnetic state in r²SCAN, but not in the hybrids. \"HSE06, relaxed\" is no single point, but has each structure converged again in HSE06. At each charge DFT relaxed starting structures about the site. Where a first round of those gave a form of the wanted sort, with an even number of electrons, a learned potential proposed more. The lowest form of that sort was taken, which needn't be the lowest in the cell. Where hops were searched, it then settled, step by step, into any lower minimum that it reaches with its charge kept, either over less than 0.2 eV or, if that minimum is no hop away, by a way no higher than its lowest hop. The film wasn't annealed about it. Only the ion F⁻ was searched, between the film's atoms or in the place of an O that it pushes out. The first starts lay within about 3.5 Å of the chosen O, and were followed wherever they relaxed to. A hop moves the defect by over 1.5 Å, or changes which anions are bonded to each other. It keeps its charge all the way, and in r²SCAN has a barrier back of at least 0.15 eV. Ways on which the charge leaves for a band weren't aimed at, and don't count. A move of under 2.5 Å counts only if the ion both loses a metal and gains one. Changing places with an O was hardly searched. A hop may only cross the void that it's in, and leaving that can take several times as much, so the lowest doesn't show how mobile it is. A hop's barrier is r²SCAN's highest saddle over the start, with no zero-point energy or correction for images. Where it has several, those within 0.1 eV of that one were tested too, and some lower ones, as where its prefactor is large. Its rate adds the waiting time over any of them that lengthens the wait by a quarter or more in some method. An untested one may still be the slowest. A rate is along that one way, and counts no time in any minimum but the start. A hop's end may fall further. A single hop may be undone, so these aren't the activation energies of diffusion. Climbing-image nudged elastic bands (NEBs) ran towards the likeliest neighbouring minima. A saddle was sought at each hump, and any that converged was relaxed down both sides, until saddles, or NEBs with no hump, joined the two ends, or a few rounds had run. The lowest hops found are given, with each sort of end in turn. Rates are from harmonic transition-state theory with quantum modes and no thermal expansion, times Skodje and Truhlar's tunnelling factor for a parabolic barrier. A prefactor is one saddle's rate divided by exp(−barrier/kT), so it includes the zero-point energy, which the barrier leaves out. Every method's rate has r²SCAN's prefactor, in which any other mode within 15 cm⁻¹ of zero counts as 15. The modes are the whole cell's, at the lower cutoff. Structures and charges are r²SCAN's. A way that was still unjoined after a few rounds of NEBs was dropped, unless those put it under every joined hop, in which case more were run. In, Ga and Zn count as bonded to O, F or N within 2.65, 2.35 and 2.5 Å, and to Cl within 0.35 more. Two anions are bonded within 2.1 Å, or 2.3 with Cl. A metal's count of O leaves out an added O₂. Its bond to O is broken or made if it passes that length by 0.15 Å on both sides.", "film's_making": "The film is modelled by 8 cubic, periodic and stoichiometric cells of 180 atoms, with no surface and no hydrogen of their own. A learned potential cooled each from a melt, at 10 K/ps from 1,900 to 700 K, at no pressure. r²SCAN relaxed the cells to zero pressure, though a cube keeps a shear stress of about 1 GPa, and aged them: it put a vacancy (neutral, and +2) or a proton at each O, or a hydride beside each metal atom, relaxed, undid that and relaxed again, and kept any form that was over 0.04 eV lower with no O–O or metal–metal bond. A wider search can still find lower ones. A sputtered or ALD film isn't made so, and its structure may differ.", "known_errors": "At 14 sites of seven such defects in two compositions, r²SCAN's search was repeated with about twice the starts and paths. Two, of F and Cl in an O's place, found lower starts and hadn't ended. Of the others' 14 lowest barriers, eight stayed within 0.05 eV, and six fell, by 3 to 23%, so a lower hop is often missed. Converged again in cells four times as large, in r²SCAN at the lower cutoff, 13 barriers moved by 0.06 eV (root mean square; 4% of their mean), and one of them by about 20%. Another, which moves 26 atoms, didn't converge there. At the same structures, 94 r²SCAN barriers, none of them O₂'s, differed in VASP by 0.05 eV (root mean square; 4% of their mean), and the oxide ion's by 9%. Against the RPA at the same structures, 131 barriers of F, Cl, N₂ and the oxide ion differed by 8% in r²SCAN, 4% in HSE06, 5% in DD-PBE0 and 14% in HISS (root mean squares, over their mean of 1.3 eV). These defects' prefactors weren't tested, and nor was the harmonic approximation.", "lab_check": "We know of no measured barrier or rate that is surely this defect's, so these values are unchecked.", "cell": {"atoms": "In24 Ga48 O108", "side_Å": 13.18, "film's_density_g/cm³": 5.82}, "site": "cell 8, site 115, an O that was chosen at random, apart from its cell's others", "charges": [{"charge": "−1", "start": {"it_is": "a fluoride ion", "its_anions": [{"atom": "F", "its_metals_(and_how_many_O_each_has)": "Ga at 2.01 Å (4 O), In at 2.21 Å (5 O), In at 2.30 Å (5 O)", "Bader_charge_e": -0.79}]}, "search": "21 relaxations at neighbouring places, 12 NEBs and 10 saddles, some of which may be the same", "hops": [{"hop": "F moves to another place", "its_move_Å": 3.33, "its_metals": {"kept": "Ga", "lost": "In2", "gained": "InGa"}, "saddles_on_the_way": 1, "film's_change": {"furthest_move": "F by 3.33 Å", "move_over_0.5_Å": "1 F and 3 O", "bonds_broken": "1 Ga–O", "bonds_made": "1 In–O"}, "saddle": {"its_unstable_mode_moves_most": "O", "its_anions": [{"atom": "F", "its_metals_(and_how_many_O_each_has)": "Ga at 1.96 Å (4 O), In at 2.64 Å (5 O)", "Bader_charge_e": -0.82}], "moving_O's_metals": "Ga at 1.83 Å (4 O), In at 2.07 Å (6 O), In at 2.50 Å (6 O)", "atoms_within_3.5_Å_of_the_moving_O_xyz": "O 0.00 0.00 0.00; Ga -1.12 0.53 -1.34; In 1.92 0.70 0.29; Ga 0.29 -2.30 0.53; O 0.96 -1.16 1.86; In -0.37 0.48 2.43; O -2.25 -1.05 -1.03; F 0.03 2.03 -1.85; O 1.17 1.76 1.97; O -2.16 -0.50 2.08; O -0.68 -0.29 -2.98; O -0.42 -3.07 -1.05; O 2.84 0.42 -1.65; O -2.61 1.62 -1.51", "imaginary_wavenumber_cm⁻¹": 115}, "end": {"it_is": "a fluoride ion", "its_anions": [{"atom": "F", "its_metals_(and_how_many_O_each_has)": "Ga at 1.94 Å (4 O), Ga at 2.34 Å (4 O), In at 2.64 Å (5 O)", "Bader_charge_e": -0.81}]}, "end_over_the_start_eV": {"r²SCAN": 0.93, "HSE06": 0.9, "DD-PBE0": 0.92, "HISS": 0.94, "HSE06, relaxed": 0.9}, "barrier_eV": {"r²SCAN": 1.45, "HSE06": 1.44, "DD-PBE0": 1.46, "HISS": 1.53, "HSE06, relaxed": 1.42}, "barrier's_range_across_methods": {"eV": 0.1, "percent_of_their_mean": 7}, "zero-point_change_eV": -0.02, "rates": {"100 °C": {"prefactor_THz": 97.0, "log10_of_the_rate_per_second": {"r²SCAN": -5.6, "HSE06": -5.4, "DD-PBE0": -5.7, "HISS": -6.6, "HSE06, relaxed": -5.2}, "range_in_decades": 1.4}, "250 °C": {"prefactor_THz": 98.0, "log10_of_the_rate_per_second": {"r²SCAN": 0.0, "HSE06": 0.1, "DD-PBE0": -0.1, "HISS": -0.7, "HSE06, relaxed": 0.3}, "range_in_decades": 1.0}, "400 °C": {"prefactor_THz": 99.0, "log10_of_the_rate_per_second": {"r²SCAN": 3.1, "HSE06": 3.2, "DD-PBE0": 3.1, "HISS": 2.6, "HSE06, relaxed": 3.3}, "range_in_decades": 0.8}}}, {"hop": "F moves to another place", "its_move_Å": 4.02, "its_metals": {"kept": "none", "lost": "In2Ga", "gained": "In2Ga"}, "saddles_on_the_way": 1, "film's_change": {"furthest_move": "F by 4.02 Å", "move_over_0.5_Å": "1 F and 4 O", "bonds_broken": "1 Ga–O", "bonds_made": "1 In–O"}, "saddle": {"its_unstable_mode_moves_most": "F", "its_anions": [{"atom": "F", "its_metals_(and_how_many_O_each_has)": "Ga at 2.19 Å (4 O), In at 2.20 Å (5 O)", "Bader_charge_e": -0.83}], "atoms_within_3.5_Å_of_the_moving_F_xyz": "F 0.00 0.00 0.00; Ga -1.74 -0.64 -1.17; In -1.20 1.45 1.13; Ga 1.03 0.78 -1.97; O -0.47 -0.25 -2.42; O -0.04 0.28 2.50; O -2.55 0.69 -0.23; O 2.46 0.18 -1.01; Ga 2.35 -1.62 -0.17; In -0.17 -1.76 2.39; In 1.79 1.21 2.17; O -2.28 -2.13 -0.01; O 1.06 -2.75 1.01; O 1.41 -2.37 -1.65; O 0.19 2.39 -2.18; O 2.96 -0.47 1.31", "imaginary_wavenumber_cm⁻¹": 114}, "end": {"it_is": "a fluoride ion", "its_anions": [{"atom": "F", "its_metals_(and_how_many_O_each_has)": "Ga at 2.00 Å (4 O), In at 2.15 Å (4 O), In at 2.29 Å (5 O)", "Bader_charge_e": -0.8}]}, "end_over_the_start_eV": {"r²SCAN": 0.78, "HSE06": 0.71, "DD-PBE0": 0.67, "HISS": 0.53, "HSE06, relaxed": 0.71}, "barrier_eV": {"r²SCAN": 1.52, "HSE06": 1.56, "DD-PBE0": 1.58, "HISS": 1.69, "HSE06, relaxed": 1.55}, "barrier's_range_across_methods": {"eV": 0.17, "percent_of_their_mean": 11}, "zero-point_change_eV": -0.02, "rates": {"100 °C": {"prefactor_THz": 11.0, "log10_of_the_rate_per_second": {"r²SCAN": -7.5, "HSE06": -8.0, "DD-PBE0": -8.3, "HISS": -9.7, "HSE06, relaxed": -7.8}, "range_in_decades": 2.3}, "250 °C": {"prefactor_THz": 10.0, "log10_of_the_rate_per_second": {"r²SCAN": -1.6, "HSE06": -2.0, "DD-PBE0": -2.2, "HISS": -3.2, "HSE06, relaxed": -1.9}, "range_in_decades": 1.6}, "400 °C": {"prefactor_THz": 10.0, "log10_of_the_rate_per_second": {"r²SCAN": 1.6, "HSE06": 1.4, "DD-PBE0": 1.2, "HISS": 0.4, "HSE06, relaxed": 1.4}, "range_in_decades": 1.2}}}], "barriers_of_the_other_hops_that_were_found,_in_r²SCAN_at_the_lower_cutoff_eV": [1.62, 1.83, 2.44, 2.56]}], "note_on_the_runs": "A run of rough relaxations has up to four, with the time of all and the steps of the longest.", "run_times": ["rough r²SCAN relaxations of a search, in our DFT code, 6 runs (181 atoms): 317 to 1,027 s each on 4 vCPUs (AMD EPYC, AMD EPYC 9755, Intel Xeon).", "rough r²SCAN bands, with their saddles and descents, in our DFT code, 12 runs (181 atoms): 814 to 4,602 s each on 4 vCPUs (AMD EPYC, AMD EPYC 9755, Intel Xeon).", "r²SCAN saddle search and single point, in our DFT code, 2 runs (181 atoms): 231 to 735 s each on 8 vCPUs (AMD EPYC, Intel Xeon).", "single points in HSE06, DD-PBE0, HISS, with the search for lower states, in our DFT code, 4 runs (181 atoms): 1,074 to 1,522 s each on 16 vCPUs (AMD EPYC 9755, Intel Xeon, Intel Xeon 6975P-C).", "HSE06 saddle search and single point, in our DFT code, 2 runs (181 atoms): 980 to 1,264 s each on 16 vCPUs (AMD EPYC, AMD EPYC 9755).", "r²SCAN relaxation and single point, in our DFT code, 2 runs (181 atoms): 189 to 218 s each on 8 vCPUs (AMD EPYC).", "HSE06 relaxation and single point, in our DFT code, 2 runs (181 atoms): 510 to 736 s each on 16 vCPUs (AMD EPYC, Intel Xeon 6975P-C).", "the whole cell's rough r²SCAN force constants, by finite differences, in our DFT code, 3 runs (181 atoms): 16,356 to 42,313 s each on 4 vCPUs (AMD EPYC, Intel Xeon)."]}